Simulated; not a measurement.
{"material": "Pn-3m SiC₂N₄(111) on P6₃/m Ca₅P₃O₁₂F(0001)", "family": "junctions of semiconductors and insulators", "design": {"substrate": "Ca5P3O12F", "film": "SiC2N4", "fit": 1}, "method": "One abrupt interface between two stoichiometric slabs in vacuum, at 0 K, with the film strained to the substrate. Indices are on the axes of each space group's standard setting. Each crystal was relaxed beforehand in r²SCAN+rVV10 in VASP. The learned potential PET-MAD ranked its faces and endings, and with D3 chose the arrangement, and but for magnetic metals and some other magnets set the film's thinning and inner displacements and each slab's far face, which DFT holds as they are. r²SCAN+rVV10 in our DFT code (PAW, 480 eV, dipole correction) relaxed up to 6 Å on each side of the interface, and the same atoms of each slab alone, for up to three pairs of endings. The values are those of the pair with the highest work of separation less the cost of its two cuts, which is the potential's less what the bare slabs gain in DFT. Band edges are those of the unstrained bulk crystals in HSE06, plus any spin–orbit shift from r²SCAN in VASP, lined up by the atoms' potentials in each slab's middle, and followed to the interface along any field there.", "check_against_measurements": {"summary": "The valence offsets were compared with published measurements on 103 pairs, whatever face was measured, and the conduction offsets on 40, many of them derived from measured gaps. They were 0.91 and 0.93 eV off (root mean square). Half of the valence offsets were within 0.38 eV, but 19 missed by over 1 eV, and the worst by 3.9 eV. Sorted afterwards, those with a face that is said to be made neutral by a partly filled plane, or with a warning of a field, did no better than predicting no change, and those with a gap of over 6 eV were about 1.2 eV off. The work and the dipole are unchecked. About a fifth of the library was added after this comparison: most of its magnets, ordered alloys and semimetals, every crystal of over 24 atoms, and those with Pr, Nd or a noble gas.", "properties": {"valence offset": {"bar": "missed, with a mean error in a change of 0.92 eV, against a bar of 0.35 and 1.76 for predicting no change", "least_change_taken_as_resolved": "0.95 eV"}, "conduction offset": {"bar": "missed, with a mean error in a change of 0.70 eV, against a bar of 0.35 and 1.42 for predicting no change", "least_change_taken_as_resolved": "0.95 eV"}}}, "warnings": ["Only those faces of Ca₅P₃O₁₂F that have small cells were tried, so it may have one of lower energy.", "Nothing tests how far the two crystals would react in time, or whether this interface could be grown. Other faces, endings or oxygen contents can give very different values."], "caution": "Some of these results are doubtful; see the notes after them.", "substrate": {"formula": "Ca5P3O12F", "space_group": "P6_3/m", "lattice_lengths_A": [9.32, 9.32, 6.859], "face": "(0001)", "cells_in_the_ending": 1, "outer_planes_before_relaxing": "Ca, O₃ at 0.5 Å, Ca₃P₃O₆F at 1.7 Å, O₃ at 3.0 Å (the cut goes through a plane of Ca₂, and leaves it partly filled, with Ca)", "on_the_relaxed_bare_face": "each element's outermost atom lies at a depth of 0.0 Å for Ca, 0.2 Å for O, 1.3 Å for F and 1.4 Å for P", "hse06_gap_eV": 7.54, "r2scan_rvv10_gap_without_spin_orbit_coupling_eV": 6.38, "spin_orbit_coupling_included": false, "bare_ionisation_energy_eV": 7.17, "bare_electron_affinity_eV": -0.37}, "film": {"formula": "SiC2N4", "space_group": "Pn-3m", "lattice_lengths_A": [6.639, 6.639, 6.639], "face": "(111)", "cells_in_the_ending": 1, "outer_planes_before_relaxing": "SiN, N₃ at 0.8 Å, C₄ at 1.2 Å, N₃ at 1.6 Å", "on_the_relaxed_bare_face": "each element's outermost atom lies at a depth of 0.0 Å for N, 0.7 Å for C and 0.9 Å for Si", "note": "The lattice lengths are the unstrained crystal's, and the bare levels the strained film's.", "hse06_gap_eV": 5.56, "r2scan_rvv10_gap_without_spin_orbit_coupling_eV": 4.79, "spin_orbit_coupling_included": false, "bare_ionisation_energy_eV": 7.45, "bare_electron_affinity_eV": 1.89}, "fit": "1 cell of SiC₂N₄(111) on 1 of Ca₅P₃O₁₂F(0001), with [01-1] along [11-20], in 75.2 Å² and 196 atoms; the film is strained by −0.7% and −0.7% in the plane and −0.8% along its normal", "values": {"valence_offset_eV": 0.57, "conduction_offset_eV": -1.41, "work_of_separation_J_per_m2": 0.86, "shortest_distance_across_A": 1.64, "interface_dipole_eV": 0.85, "alignment": "straddling (type I), with the lower conduction edge in SiC₂N₄ and the higher valence edge in SiC₂N₄"}, "standard_errors": {}, "definitions": {"valence_offset_eV": "The film's valence edge less the substrate's.", "conduction_offset_eV": "The film's conduction edge less the substrate's.", "work_of_separation_J_per_m2": "The energy to part the interface into two relaxed slabs, with the film still strained.", "shortest_distance_across_A": "The shortest distance between an atom of the substrate and one of the film.", "interface_dipole_eV": "How far joining raises the film's levels against the substrate's, from where a common vacuum level puts them."}, "search": ["the learned potential PET-MAD, with D3's dispersion, relaxed 32 placings, and has a work of separation of 0.88 J/m² for this one", "Ca₅P₃O₁₂F ends, before relaxing and in one cell of its face, in Ca, O₃ at 0.5 Å, Ca₃P₃O₆F at 1.7 Å, O₃ at 3.0 Å (the cut goes through a plane of Ca₂, and leaves it partly filled, with Ca)", "SiC₂N₄ ends, before relaxing and in one cell of its face, in SiN, N₃ at 0.8 Å, C₄ at 1.2 Å, N₃ at 1.6 Å"], "other_endings": [], "bonding": "shortest distance across 1.64 Å (Si–O, the film's atom first); contacts within 1.17 times their covalent radii and 0.7 Å of both atoms' shortest: Si–O 1.3 per nm² at 1.64 Å, N–Ca 5.3 per nm² at 2.46–2.83 Å, C–Ca 1.3 per nm² at 2.72 Å", "structure": {"cell_A": [[9.32, 0.0, 0.0], [-4.66, 8.071, 0.0], [0.0, 0.0, 50.4]], "symbols": "Ca O O O Ca Ca Ca P P P O O O O O O F O O O Ca Ca O O O Ca Ca Ca P P P O O O O O O F O O O Ca Ca O O O Ca Ca Ca P P P O O O O O O F O O O Ca Ca O O O Ca Ca Ca P P P O O O O O O F O O O Ca Ca O O O Ca Ca Ca P P P O O O O O O F O O O Ca Ca O O O Ca Ca Ca P P P O O O O O O F O O O Ca N Si N N N C C C C N N N Si N N Si N N N C C C C N N N Si N N Si N N N C C C C N N N Si N N Si N N N C C C C N N N Si N N Si N N N C C C C N N N Si N", "substrate_atoms": 126, "positions_from_the_learned_potential_A": [[-0.0, 5.38, 6.56], [1.78, 7.11, 6.71], [0.6, 2.98, 6.71], [-2.39, 6.06, 6.71], [3.58, 6.06, 8.05], [2.27, 0.08, 8.05], [8.11, 1.94, 8.05], [-2.68, 5.19, 7.95], [1.51, 3.16, 7.95], [1.17, 7.8, 7.95], [2.84, 2.43, 7.85], [5.79, 1.25, 7.86], [5.34, 4.39, 7.86], [-0.25, 7.18, 8.11], [-1.43, 4.27, 8.12], [1.67, 4.7, 8.11], [9.32, 0.0, 7.82], [0.73, 2.65, 9.19], [-2.73, 6.12, 9.18], [1.99, 7.37, 9.19], [4.66, 2.69, 9.43], [0.0, 5.38, 9.78], [3.88, 5.35, 10.18], [7.36, 2.03, 10.18], [2.74, 0.69, 10.18], [1.09, 2.0, 11.4], [2.38, 8.01, 11.4], [-3.47, 6.12, 11.4], [7.32, 2.97, 11.4], [3.09, 4.85, 11.4], [3.57, 0.25, 11.4], [1.67, 5.43, 11.41], [-0.88, 6.8, 11.41], [-0.79, 3.91, 11.41], [4.92, 1.0, 11.35], [6.0, 3.76, 11.35], [3.06, 3.31, 11.35], [-4.66, 8.07, 11.42], [2.78, 0.69, 12.64], [3.87, 5.31, 12.64], [7.33, 2.06, 12.64], [0.0, 5.38, 13.11], [4.66, 2.69, 13.12], [1.88, 7.38, 13.59], [0.79, 2.76, 13.59], [-2.67, 6.01, 13.59], [3.57, 6.06, 14.83], [2.28, 0.06, 14.83], [8.13, 1.95, 14.83], [-2.66, 5.1, 14.83], [1.58, 3.22, 14.83], [1.09, 7.83, 14.83], [2.99, 2.63, 14.83], [5.54, 1.28, 14.83], [5.44, 4.16, 14.83], [-0.27, 7.09, 14.83], [-1.34, 4.3, 14.83], [1.61, 4.76, 14.83], [0.0, 0.0, 14.83], [0.79, 2.76, 16.07], [-2.67, 6.01, 16.07], [1.88, 7.38, 16.07], [4.66, 2.69, 16.54], [0.0, 5.38, 16.55], [3.87, 5.31, 17.02], [7.33, 2.06, 17.02], [2.78, 0.69, 17.02], [1.09, 2.01, 18.26], [2.38, 8.01, 18.26], [-3.47, 6.12, 18.26], [7.32, 2.97, 18.26], [3.08, 4.85, 18.26], [3.57, 0.24, 18.26], [1.67, 5.44, 18.26], [-0.88, 6.79, 18.26], [-0.78, 3.91, 18.26], [4.93, 0.98, 18.26], [6.0, 3.77, 18.26], [3.05, 3.31, 18.26], [0.0, 0.0, 18.26], [2.78, 0.69, 19.5], [3.87, 5.31, 19.5], [7.33, 2.06, 19.5], [0.0, 5.38, 19.97], [4.66, 2.69, 19.98], [1.88, 7.38, 20.45], [0.79, 2.76, 20.45], [-2.67, 6.01, 20.45], [3.55, 6.07, 21.67], [2.3, 0.07, 21.69], [8.11, 1.92, 21.74], [-2.66, 5.07, 21.66], [1.57, 3.22, 21.71], [1.1, 7.83, 21.71], [2.99, 2.63, 21.72], [5.51, 1.27, 21.67], [5.44, 4.15, 21.66], [-0.24, 7.06, 21.77], [-1.34, 4.28, 21.68], [1.6, 4.77, 21.71], [-4.64, 8.06, 21.68], [0.77, 2.77, 22.95], [-2.68, 6.0, 22.89], [1.98, 7.44, 22.91], [4.73, 2.72, 23.4], [-0.1, 5.32, 23.58], [3.94, 5.22, 23.85], [7.11, 2.11, 23.85], [2.52, 0.67, 23.91], [1.04, 2.09, 25.19], [2.27, 8.01, 25.15], [-3.45, 6.26, 24.92], [7.23, 2.97, 25.15], [3.09, 4.89, 25.06], [3.41, 0.22, 25.1], [1.72, 5.5, 25.04], [-1.16, 6.77, 25.13], [-0.75, 3.7, 25.16], [4.8, 0.88, 24.93], [6.01, 3.92, 25.17], [3.12, 3.4, 25.38], [9.24, 0.08, 25.14], [2.78, 0.8, 26.37], [3.91, 5.65, 26.27], [7.06, 2.01, 26.34], [4.69, 2.16, 26.87], [-0.67, 2.65, 43.84], [4.39, 6.19, 42.49], [3.66, 4.73, 42.53], [3.52, 7.56, 42.72], [-3.29, 6.28, 42.35], [-0.16, 3.02, 42.84], [3.95, 3.53, 42.46], [2.35, 7.92, 42.82], [-2.38, 7.12, 42.38], [4.12, 2.36, 42.47], [5.9, 0.26, 42.95], [-1.44, 7.84, 42.45], [4.54, 0.77, 42.03], [0.45, 3.47, 41.81], [4.92, 0.65, 40.42], [0.25, 3.39, 40.17], [-0.04, 1.81, 39.57], [-0.99, 4.41, 39.58], [1.74, 3.92, 39.51], [4.9, 0.69, 39.21], [0.24, 0.69, 39.22], [-2.09, 4.73, 39.23], [2.56, 4.73, 39.21], [-4.09, 7.68, 38.82], [6.12, 4.99, 38.83], [3.36, 5.55, 38.83], [4.9, 6.08, 38.3], [4.91, 0.7, 38.02], [4.88, 6.08, 36.62], [4.9, 0.69, 36.34], [-0.08, 7.16, 35.83], [3.67, 1.77, 35.83], [6.45, 1.21, 35.8], [4.9, 6.07, 35.41], [0.24, 6.07, 35.42], [2.57, 2.04, 35.43], [7.22, 2.04, 35.4], [0.57, 4.99, 35.01], [1.46, 2.3, 35.03], [-1.3, 2.86, 35.02], [0.24, 3.39, 34.5], [4.91, 6.08, 34.22], [0.22, 3.39, 32.82], [4.9, 6.07, 32.54], [4.58, 4.47, 32.03], [3.67, 7.15, 32.03], [-2.87, 6.59, 32.0], [0.24, 3.38, 31.61], [4.9, 3.38, 31.61], [2.57, 7.42, 31.63], [-2.1, 7.42, 31.6], [5.17, 2.27, 31.24], [1.46, 7.73, 31.26], [3.39, 0.14, 31.21], [4.91, 0.69, 30.66], [0.33, 3.36, 30.4], [4.99, 0.8, 28.96], [-0.4, 2.83, 28.99], [8.63, 1.16, 28.97], [-1.83, 3.72, 28.81], [0.74, 3.21, 27.74], [0.96, 8.05, 28.21], [4.15, 8.07, 28.77], [6.39, 4.05, 28.51], [1.67, 3.94, 28.04], [4.37, 6.89, 28.64], [5.24, 4.31, 28.19], [2.61, 4.61, 28.36], [4.0, 5.45, 27.9], [1.54, 7.41, 27.4]], "relaxed_positions_A": [[-0.0, 5.38, 6.56], [1.78, 7.11, 6.71], [0.6, 2.98, 6.71], [-2.39, 6.06, 6.71], [3.58, 6.06, 8.05], [2.27, 0.08, 8.05], [8.11, 1.94, 8.05], [-2.68, 5.19, 7.95], [1.51, 3.16, 7.95], [1.17, 7.8, 7.95], [2.84, 2.43, 7.85], [5.79, 1.25, 7.86], [5.34, 4.39, 7.86], [-0.25, 7.18, 8.11], [-1.43, 4.27, 8.12], [1.67, 4.7, 8.11], [9.32, 0.0, 7.82], [0.73, 2.65, 9.19], [-2.73, 6.12, 9.18], [1.99, 7.37, 9.19], [4.66, 2.69, 9.43], [0.0, 5.38, 9.78], [3.88, 5.35, 10.18], [7.36, 2.03, 10.18], [2.74, 0.69, 10.18], [1.09, 2.0, 11.4], [2.38, 8.01, 11.4], [-3.47, 6.12, 11.4], [7.32, 2.97, 11.4], [3.09, 4.85, 11.4], [3.57, 0.25, 11.4], [1.67, 5.43, 11.41], [-0.88, 6.8, 11.41], [-0.79, 3.91, 11.41], [4.92, 1.0, 11.35], [6.0, 3.76, 11.35], [3.06, 3.31, 11.35], [-4.66, 8.07, 11.42], [2.78, 0.69, 12.64], [3.87, 5.31, 12.64], [7.33, 2.06, 12.64], [0.0, 5.38, 13.11], [4.66, 2.69, 13.12], [1.88, 7.38, 13.59], [0.79, 2.76, 13.59], [-2.67, 6.01, 13.59], [3.57, 6.06, 14.83], [2.28, 0.06, 14.83], [8.13, 1.95, 14.83], [-2.66, 5.1, 14.83], [1.58, 3.22, 14.83], [1.09, 7.83, 14.83], [2.99, 2.63, 14.83], [5.54, 1.28, 14.83], [5.44, 4.16, 14.83], [-0.27, 7.09, 14.83], [-1.34, 4.3, 14.83], [1.61, 4.76, 14.83], [0.0, 0.0, 14.83], [0.79, 2.76, 16.07], [-2.67, 6.01, 16.07], [1.88, 7.38, 16.07], [4.66, 2.69, 16.54], [0.0, 5.38, 16.55], [3.87, 5.31, 17.02], [7.33, 2.06, 17.02], [2.78, 0.69, 17.02], [1.09, 2.01, 18.26], [2.38, 8.01, 18.26], [-3.47, 6.12, 18.26], [7.32, 2.97, 18.26], [3.08, 4.85, 18.26], [3.57, 0.24, 18.26], [1.67, 5.44, 18.26], [-0.88, 6.79, 18.26], [-0.78, 3.91, 18.26], [4.93, 0.98, 18.26], [6.0, 3.77, 18.26], [3.05, 3.31, 18.26], [0.0, 0.0, 18.26], [2.78, 0.69, 19.5], [3.87, 5.31, 19.5], [7.33, 2.06, 19.5], [0.0, 5.38, 19.97], [4.66, 2.69, 19.98], [1.88, 7.38, 20.45], [0.79, 2.76, 20.45], [-2.67, 6.01, 20.45], [3.55, 6.07, 21.66], [2.3, 0.06, 21.68], [8.11, 1.92, 21.72], [-2.66, 5.07, 21.66], [1.56, 3.22, 21.71], [1.1, 7.83, 21.71], [2.99, 2.64, 21.72], [5.51, 1.27, 21.67], [5.44, 4.15, 21.66], [-0.24, 7.06, 21.78], [-1.34, 4.27, 21.68], [1.6, 4.77, 21.71], [-4.63, 8.06, 21.68], [0.77, 2.77, 22.95], [-2.67, 5.99, 22.89], [1.99, 7.44, 22.91], [4.73, 2.72, 23.4], [-0.1, 5.32, 23.56], [3.94, 5.22, 23.86], [7.11, 2.11, 23.86], [2.55, 0.69, 23.91], [1.05, 2.08, 25.17], [2.29, 8.0, 25.13], [-3.44, 6.23, 24.93], [7.24, 2.96, 25.15], [3.08, 4.89, 25.06], [3.42, 0.22, 25.1], [1.71, 5.51, 25.02], [-1.17, 6.77, 25.13], [-0.75, 3.7, 25.15], [4.82, 0.88, 24.94], [6.0, 3.89, 25.19], [3.11, 3.4, 25.39], [9.25, 0.07, 25.13], [2.8, 0.82, 26.38], [3.89, 5.67, 26.27], [7.1, 1.99, 26.35], [4.72, 2.16, 26.86], [-0.66, 2.67, 43.84], [4.4, 6.21, 42.49], [3.66, 4.75, 42.53], [3.53, 7.58, 42.72], [-3.28, 6.31, 42.35], [-0.15, 3.05, 42.84], [3.96, 3.55, 42.46], [2.35, 7.94, 42.82], [-2.37, 7.14, 42.38], [4.13, 2.38, 42.47], [5.9, 0.28, 42.95], [-1.44, 7.86, 42.45], [4.54, 0.79, 42.03], [0.46, 3.49, 41.81], [4.93, 0.67, 40.42], [0.26, 3.41, 40.17], [-0.04, 1.83, 39.57], [-0.99, 4.43, 39.58], [1.74, 3.94, 39.51], [4.91, 0.71, 39.21], [0.25, 0.72, 39.22], [-2.08, 4.75, 39.23], [2.57, 4.75, 39.21], [-4.08, 7.7, 38.82], [6.13, 5.01, 38.83], [3.36, 5.58, 38.83], [4.91, 6.1, 38.3], [4.91, 0.72, 38.02], [4.89, 6.1, 36.62], [4.91, 0.71, 36.34], [-0.08, 7.18, 35.83], [3.68, 1.79, 35.83], [6.45, 1.23, 35.8], [4.91, 6.09, 35.41], [0.25, 6.1, 35.42], [2.58, 2.06, 35.43], [7.23, 2.06, 35.4], [0.58, 5.01, 35.01], [1.47, 2.32, 35.03], [-1.3, 2.89, 35.02], [0.25, 3.41, 34.5], [4.91, 6.1, 34.22], [0.23, 3.41, 32.82], [4.91, 6.09, 32.54], [4.58, 4.49, 32.03], [3.68, 7.17, 32.03], [-2.87, 6.61, 32.0], [0.25, 3.4, 31.61], [4.91, 3.41, 31.61], [2.58, 7.44, 31.63], [-2.09, 7.45, 31.6], [5.17, 2.29, 31.24], [1.47, 7.76, 31.26], [3.4, 0.16, 31.22], [4.92, 0.72, 30.65], [0.3, 3.37, 30.4], [4.99, 0.8, 28.96], [-0.43, 2.83, 28.98], [8.58, 1.17, 29.03], [-1.86, 3.72, 28.83], [0.71, 3.19, 27.75], [0.95, 8.04, 28.21], [4.09, 8.08, 28.81], [6.37, 4.08, 28.51], [1.65, 3.92, 28.03], [4.29, 6.89, 28.68], [5.23, 4.36, 28.17], [2.59, 4.59, 28.36], [3.96, 5.46, 27.9], [1.51, 7.4, 27.39]], "largest_force_eV_per_A": 0.038}, "notes_on_the_results": {"warnings": ["Ca₅P₃O₁₂F's bare levels, and so the dipole, are those of its partly filled plane, and may be far from a real surface's. So may the line-up, where the crystals hardly bond.", "The slab of SiC₂N₄ carries a field, by which its levels are put 0.24 eV lower at the interface than in its middle. The values are less sure for that.", "In the slab of SiC₂N₄, the elements' potentials have shifted from the bulk's by amounts that differ by 0.26 eV, and their mean places its edges.", "Alone, the slab of SiC₂N₄ has states deep in its gap, as a face that isn't fully reconstructed does. Its bare levels, the dipole and the work may therefore be far from a real surface's, and so may the line-up where the crystals hardly bond.", "The joined cell has rearranged, moving an atom of N in SiC₂N₄ by 2.0 Å, and another search could end elsewhere.", "Alone, the slab of SiC₂N₄ has rearranged, moving an atom of N by 2.8 Å. Its bare levels are that slab's, and the work is measured against it."]}, "run_times": ["structure search with the learned potential PET-MAD and D3 (196 atoms): 949 s on 16 vCPUs (AMD EPYC).", "r²SCAN+rVV10 potentials and edges of a bulk crystal in our DFT code, 2 runs (14 to 42 atoms): 5 to 20 s each on 16 vCPUs (AMD EPYC).", "HSE06 band edges of a bulk crystal in our DFT code (42 atoms): 17 s on 60 vCPUs (AMD EPYC).", "HSE06 band edges of a bulk crystal in our DFT code (14 atoms): 7 s on 16 vCPUs (AMD EPYC).", "r²SCAN+rVV10 relaxation of a slab in our DFT code, 3 runs (70 to 196 atoms): 99 to 344 s each on 16 vCPUs (AMD EPYC, Intel Xeon).", "r²SCAN+rVV10 single point of a slab in our DFT code, 3 runs (70 to 196 atoms): 60 to 391 s each on 16 vCPUs (AMD EPYC, Intel Xeon)."]}